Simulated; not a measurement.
{"formula": "Ba3ZnIrO6", "space_group": "C2/c", "property": "effective masses", "method": {"name": "r²SCAN without spin–orbit coupling or phonons, as the bare bands' conductivity masses, averaged over each edge's carriers at 300 K", "program": "The DFT code and BoltzTraP2 26.3.1", "known_error": "We have no test on magnets or on bands as narrow as its electrons', whose masses depend strongly on the functional, and whose real carriers often hop as small polarons."}, "notes": ["A carrier's mass is the harmonic mean over directions.", "The distance to the next band is the least at one k-point, among the states within 0.1 eV of the edge.", "A density-of-states mass is that of one band with both spins which would hold as many carriers.", "Spin–orbit coupling on its heavy atoms can change the masses markedly.", "The moments are held in their order, which a real crystal may have lost at 300 K. Another order, even of nearly the same energy, can halve or double a heavy mass.", "Coordinates of k are in the reciprocal axes of the conventional cell.", "The remaining notes are on the crystal's structure and ground state.", "The magnetic orders were compared without spin–orbit coupling, which is strong on Ir, and can change which is lowest.", "r²SCAN can choose the wrong magnetic order, or give one to a crystal that really has none."], "caution": "Some of these results are doubtful; see the notes after them.", "structure": {"cell": {"a": 9.39, "b": 10.051, "c": 7.258, "beta": 93.29}, "sites": [["Ba", "4e", 0, 0.1159, 0.25], ["Ba", "8f", 0.1812, 0.4338, 0.3951], ["Zn", "4e", 0, 0.7593, 0.25], ["Ir", "4c", 0.25, 0.25, 0], ["O", "8f", 0.0725, 0.3458, 0.0619], ["O", "8f", 0.1213, 0.0985, 0.9094], ["O", "8f", 0.2012, 0.3141, 0.7306]], "relaxed_in": "r²SCAN", "starting_structure": "a guess, made by putting other elements into another crystal's structure, and relaxing or resizing it with learned potentials"}, "values": {"electron_mass_mₑ": 7.0, "electron_masses_by_direction_mₑ": {"at 12° from the normal to the bc plane": 3.8, "at 12° from c": 9.9, "along b": 15}, "electron_density_of_states_mass_mₑ": 5.1, "effective_density_of_conduction_states_at_300_K_per_cm3": 2.9e+20, "conduction_bottom_at": "near k = (0.32, 0, 0.27)", "distance_to_the_next_conduction_band_of_its_spin_eV": 0.0, "distance_to_the_conduction_bottom_of_the_other_spin_eV": 2.15, "hole_mass_mₑ": 2.8, "hole_masses_by_direction_mₑ": {"along a": 1.6, "normal to the ab plane": 3.3, "along b": 7.1}, "hole_density_of_states_mass_mₑ": 2.1, "effective_density_of_valence_states_at_300_K_per_cm3": 7.7e+19, "valence_top_at": "zone-boundary point k = (0, 1, 0)", "distance_to_the_next_valence_band_of_its_spin_eV": 0.28, "distance_to_the_valence_top_of_the_other_spin_eV": 0.18}, "ground_state": {"method": "r²SCAN", "program": "dft", "energy_above_hull_meV_per_atom": 0, "magnetic_order": "ferromagnetic", "kind_of_order_is_decided_in_this_method": false}, "notes_on_the_results": {"notes": ["The gap of these bands, 0.13 eV, is well under HSE06's, 1.35, but HSE06 can overstate the gaps of such compounds, so either may be the nearer.", "The real crystal may be a metal, without these band edges.", "The remaining notes are on the crystal's structure and ground state.", "The crystal's relaxation began in space group R-3c with 22 atoms in the primitive cell, and didn't keep that symmetry.", "The magnetic order is undecided, since the lowest states are too close to rank with confidence.", "Without a U, the gap in r²SCAN of a compound with moments on an open d shell can be several times too narrow."]}, "run_times": {"this_property": ["r²SCAN single point with band energies, 5 runs (22 atoms, 128 k-points, spin-polarised): from 59 s to 1.8 min (both of those: bands at 320 k-points) on 16 vCPUs (AMD EPYC), summing to 6.3 min.", "BoltzTraP2, band interpolation and Boltzmann transport (22 atoms, 6 bands, 503 irreducible k-points): 5 s on 4 vCPUs (AMD EPYC).", "Together these used 1.7 vCPU-hours."]}}